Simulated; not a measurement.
{"formula": "Ba5Zr2N6", "space_group": "P-1", "property": "Bader charges", "method": {"name": "r²SCAN, with Bader's analysis of the density", "program": "our DFT code", "known_error": "In our tests on over 100 crystals, our DFT code's and VASP's mean charges of an element differed by 0.01 e in the median, and by about 0.3 e at most, in perchlorates, where our DFT code's match a calculation with all the electrons."}, "notes": ["Sites are numbered by element in the order of the structure's list, and are given only where an element's atoms differ by 0.05 e or more.", "A Bader charge is not an oxidation state: in a salt it's usually smaller, and in an alloy it also counts how the atoms share the space.", "Our own script averages the atoms' charges, and gives any maximum of the density on a bond between two like atoms of a non-metal or metalloid to those atoms.", "The remaining notes are on the crystal's structure and ground state.", "The gap in r²SCAN is typically 20 to 30% too narrow, by our tests."], "caution": "The crystal's structure or ground state is in some doubt; see the notes after the results.", "structure": {"cell": {"a": 6.677, "b": 9.926, "c": 9.94, "alpha": 105.79, "beta": 102.45, "gamma": 108.5}, "sites": [["Ba", "2i", 0.0261, 0.2087, 0.037], ["Ba", "2i", 0.1273, 0.3493, 0.44], ["Ba", "2i", 0.1795, 0.9319, 0.396], ["Ba", "2i", 0.189, 0.4921, 0.865], ["Ba", "2i", 0.4374, 0.0918, 0.8717], ["Zr", "2i", 0.4233, 0.6483, 0.3075], ["Zr", "2i", 0.4614, 0.7398, 0.7032], ["N", "2i", 0.2279, 0.6679, 0.1338], ["N", "2i", 0.2547, 0.0602, 0.1939], ["N", "2i", 0.2385, 0.758, 0.8128], ["N", "2i", 0.2625, 0.1837, 0.6458], ["N", "2i", 0.2736, 0.677, 0.477], ["N", "2i", 0.4464, 0.433, 0.2593]], "relaxed_in": "r²SCAN", "starting_structure": "a guess, made by putting other elements into another crystal's structure, and relaxing or resizing it with learned potentials"}, "values": {"mean_charges_e": {"Ba": 1.34, "Zr": 2.11, "N": -1.82}, "charges_of_unlike_sites_e": {"N1": -1.79, "N2": -1.82, "N3": -1.79, "N4": -1.83, "N5": -1.85, "N6": -1.83}, "mean_basin_volumes_Å3": {"Ba": 27.2, "Zr": 13.3, "N": 20.2}}, "ground_state": {"method": "r²SCAN", "program": "our DFT code", "energy_above_hull_meV_per_atom": 8, "magnetic_order": "none"}, "notes_on_the_results": {"notes": ["The remaining notes are on the crystal's structure and ground state.", "Learned potentials relaxed some other structures of this formula and put them higher, and DFT didn't calculate them, so one may still be lower."]}, "run_times": {"this_property": ["Our DFT code, r²SCAN single point with Bader charges (26 atoms, 80 k-points): 22 s on 16 vCPUs (AMD EPYC)."]}}